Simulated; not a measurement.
{"formula": "Sr7Al3N2", "space_group": "Cmmm", "property": "Bader charges", "method": {"name": "r²SCAN, with Bader's analysis of the density", "program": "our DFT code", "known_error": "In our tests on over 100 crystals, our DFT code's and VASP's mean charges of an element differed by 0.01 e in the median, and by about 0.3 e at most, in perchlorates, where our DFT code's match a calculation with all the electrons."}, "notes": ["Sites are numbered by element in the order of the structure's list, and are given only where an element's atoms differ by 0.05 e or more.", "A Bader charge is not an oxidation state: in a salt it's usually smaller, and in an alloy it also counts how the atoms share the space.", "Our own script averages the atoms' charges, and gives any maximum of the density on a bond between two like atoms of a non-metal or metalloid to those atoms.", "Electrons between the atoms, as in an electride, count as an atom's unless the density has a maximum there.", "The remaining notes are on the crystal's structure and ground state.", "r²SCAN can give a metal moments that are too large, or that the real one lacks, and can choose the wrong order."], "caution": "The crystal's structure or ground state is in some doubt; see the notes after the results.", "structure": {"cell": {"a": 5.069, "b": 25.958, "c": 5.332}, "sites": [["Sr", "2a", 0, 0, 0], ["Sr", "4i", 0, 0.1985, 0], ["Sr", "4i", 0, 0.4021, 0], ["Sr", "4j", 0, 0.1037, 0.5], ["Al", "2c", 0.5, 0, 0.5], ["Al", "4j", 0, 0.2808, 0.5], ["N", "4i", 0, 0.104, 0]], "relaxed_in": "r²SCAN", "starting_structure": "a guess, made by putting other elements into a structure that a learned potential had relaxed, and scaling its cell"}, "values": {"mean_charges_e": {"Sr": 1.29, "Al": -1.65, "N": -2.04}, "charges_of_unlike_sites_e": {"Sr1": 1.3, "Sr2": 1.26, "Sr3": 1.29, "Sr4": 1.31, "Al1": -2.15, "Al2": -1.41}, "mean_basin_volumes_Å3": {"Sr": 22.0, "Al": 51.2, "N": 21.5}}, "ground_state": {"method": "r²SCAN", "program": "our DFT code", "energy_above_hull_meV_per_atom": 182, "magnetic_order": "antiferromagnetic"}, "notes_on_the_results": {"notes": ["The remaining notes are on the crystal's structure and ground state.", "In its magnetic order, a distortion shifts atoms by up to 0.01 Å, which is averaged out in the structure that is given."]}, "run_times": {"this_property": ["Our DFT code, r²SCAN single point with Bader charges (24 atoms, 120 k-points, spin-polarised): 3.2 min on 16 vCPUs (AMD EPYC)."]}}